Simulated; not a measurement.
{"material": "Fm-3m TiN(100) on P-3m1 GeSb₄Te₇(0001)", "family": "metals on semiconductors and insulators", "design": {"substrate": "GeSb4Te7", "film": "TiN", "fit": 1}, "method": "Our DFT code. r²SCAN+rVV10 with PAW at 480 eV and a dipole correction, on two stoichiometric slabs that meet at one interface, in vacuum. A metal's slab is about 12 Å thick, and another's about 18 to 22 Å, or less in the densest crystals. The learned potential PET-MAD, with D3, thins the strained film, relaxes each slab's far face, and searches the placings of a few stored endings. It moves a magnetic metal, and some other magnets, only as a whole, and those thin as a usual metal does. For up to three pairs of endings, DFT then relaxes up to 6 Å on each side of the interface, with the rest of the film rigid, and the same atoms of each slab alone. The values are those of the pair with the highest work of separation less the cost of its two cuts, which is the potential's less what the bare slabs gain in DFT. Band edges are the unstrained bulk crystals' in HSE06, plus spin–orbit shifts from r²SCAN in VASP where an element is as heavy as Cu (in a magnet, only with Se, Br, Te or I). They are lined up by the atoms' potentials in each slab's middle, and followed to the interface along any field there. Where a metal's carriers enter r²SCAN's own bands, they are read just behind the relaxed atoms. The crystals were relaxed once beforehand in VASP's r²SCAN+rVV10, and PET-MAD ranked their faces.", "check_against_measurements": {"summary": "The barriers were compared with published measurements on 249 pairs, whatever face was measured and with a pair's two barriers related by its measured gap, and were 0.45 eV off for electrons and 0.53 for holes (root mean square), with the largest misses on wide gaps. Their differences between two substrates under one metal beat predicting none, though for electrons only narrowly without the gaps of over 5 eV, but those between two metals on one substrate didn't: they were 0.44 eV off against 0.38, though 70% of those measured at 0.2 eV or more had the right sign. The works were compared with those of 62 pairs, mostly from liquid drops on ceramics or glass and then raised by 28% (the median by which the solid metals' calculated surface energies exceed their liquids' measured surface tensions), and were 0.76 J/m² too high on average, most of all on nitrides, SiC and diamond, and their differences were worse than predicting none (1.04 against 0.54 J/m²). The dipole is unchecked. Where two metals' barriers were calculated to differ by 0.65 eV or more, the measured difference was typically a third of that, so a ranking of metals is the calculation's, and may not hold in real contacts. The 25 electron barriers that were calculated at 0.6 eV or less, with 1.5 eV or more for holes, were 0.5 eV too low on average. About a fifth of the library was added after this comparison: most of its magnets, ordered alloys and semimetals, every crystal of over 24 atoms, and those with Pr, Nd or a noble gas. Eleven electron barriers with those metals, seven of them Cr's, were then 0.77 eV off, or 0.43 without Cr on BN, which was 2.2 eV too low. Three more were stopped unfinished.", "properties": {"electron barrier": {"bar": "missed, with an error in a change of substrate of 0.63 eV, against a bar of 0.40 and 1.31 for predicting no change", "least_change_taken_as_resolved": "0.65 eV"}, "hole barrier": {"bar": "missed, with an error in a change of substrate of 0.80 eV, against a bar of 0.40 and 1.71 for predicting no change", "least_change_taken_as_resolved": "0.8 eV"}}, "failed": {"a barrier's change between two metals on one substrate": "an error of 0.44 eV, against a bar of 0.40 and 0.38 for predicting no change", "work of separation": "an error in a change of 1.04 J/m², against a bar of 0.45 and 0.54 for predicting no change"}}, "known_limit": "Against measurements of liquid metals on crystals with a gap, this method's works of separation did worse than predicting no change. They are those of ideal, clean faces, and can be many times the measured ones, above all on diamond, SiC and nitrides.", "no_result": "The band edges of bulk GeSb₄Te₇ couldn't be calculated, so no DFT was run on the interface. The electrons did not reach self-consistency.", "run_times": ["structure search with the learned potential PET-MAD and D3 (96 atoms): 116 s on 16 vCPUs (AMD EPYC).", "r²SCAN+rVV10 potentials and edges of a bulk crystal in our DFT code (12 atoms): 17 s on 16 vCPUs (AMD EPYC).", "HSE06 band edges of a bulk crystal in our DFT code (12 atoms): 36 s on 16 vCPUs (AMD EPYC).", "a step, with no result: 393 s on 16 vCPUs (AMD EPYC)."]}